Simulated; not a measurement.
{"series": "Pairs of a vacancy of Al with a defect on a site of Al in α-Al2O3, at the charge -3", "what_changes": "the partner", "about": "These values are gathered from the members' own records, and the series may have further members that aren't given here. A pair of members is compared in the methods that have both. The methods disagree on it if two put it in opposite orders, each by more than any stated margin, and it's otherwise too close to tell if one is within that margin. Signs are counted likewise. A percentage is null where the mean size is within the margin. Agreement between methods doesn't show that they're right.", "quantities": [{"quantity": "the relaxation volume with the Fermi level tied to the valence band's edge, in Å³", "methods_and_checks": ["Plane-wave PAW DFT, from supercells' stresses, with each method on its own lattice. Against measurements, and as a share of their mean size, HSE06 missed the volumes of 12 dopants in Si, Ge, GaAs and diamond by 20% on average, the pressure shifts of 16 levels in Si, Ge, GaAs and InP by 19%, and the traceless dipoles of 6 defects in Si and diamond by 26%, with every clear sign right. Most of those levels' shifts are largely the band's own. No other host was checked, and so no oxide or nitride."], "members": [{"member": "Ca on a site of Al", "HSE06": 18.5, "DD-r²SCAN": 18.3, "r²SCAN": 18.1}, {"member": "Mg on a site of Al", "note": "In the search this pair lay above its separated parts at every Fermi level, so it isn't bound, and would last only while they can't move.", "HSE06": 11.4, "DD-r²SCAN": 10.9, "r²SCAN": 10.8}, {"member": "Y on a site of Al", "HSE06": 20.2, "DD-r²SCAN": 19.8, "r²SCAN": 19.9}, {"member": "Zn on a site of Al", "note": "In the search this pair lay above its separated parts at every Fermi level, so it isn't bound, and would last only while they can't move.", "HSE06": 12.4, "DD-r²SCAN": 11.9, "r²SCAN": 10.9}], "agreement": {"margin": 0.7, "all methods": {"on_each_member's_sign": {"agree": 4, "disagree": 0}, "on_each_pair's_order": {"agree": 5, "disagree": 0, "too_close_to_tell": 1}}, "DD-r²SCAN against HSE06": {"on_each_member's_sign": {"agree": 4, "disagree": 0}, "on_each_pair's_order": {"agree": 6, "disagree": 0}, "mean_difference": -0.4, "mean_absolute_difference_as_percent_of_the_mean_size": 2.6, "mean_absolute_difference_in_changes_between_members_as_percent_of_their_mean_size": 3.1}, "r²SCAN against HSE06": {"on_each_member's_sign": {"agree": 4, "disagree": 0}, "on_each_pair's_order": {"agree": 5, "disagree": 0, "too_close_to_tell": 1}, "mean_difference": -0.7, "mean_absolute_difference_as_percent_of_the_mean_size": 4.5, "mean_absolute_difference_in_changes_between_members_as_percent_of_their_mean_size": 11.7}}}]}